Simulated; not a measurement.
{"series": "Diffusion of Ca along interfaces of Ir (fcc)", "what_changes": "the liner or cap", "about": "These values are gathered from the members' own records, and the series may have further members that aren't given here. A pair of members is compared in the methods that have both. The methods disagree on it if two put it in opposite orders, each by more than any stated margin, and it's otherwise too close to tell if one is within that margin. Signs are counted likewise. A percentage is null where the mean size is within the margin. Agreement between methods doesn't show that they're right.", "quantities": [{"quantity": "activation energy in the easiest direction, in eV", "methods_and_checks": ["r²SCAN forms and saddles in the DFT code, from a learned potential's search, with the other methods as single points on those structures, scaled to their own lattices. They're at 0 K, with one defect in a small periodic cell. Each activation energy counts from the lowest state in its own cell, so an interface that binds the mover can have a higher one than the crystal and still carry more. H, B, C, N and O were made to travel only as interstitials. Guests weren't tried inside the liner or cap. This sort missed its lab check, of activation energies along wires' interfaces. Differences between liners or caps were off by 0.39 eV, or 128% of their measured size. Real liners and caps are often amorphous, and ours are crystals."], "members": [{"member": "coincidence interface of Ir(111) with O-terminated α-quartz SiO2(0001)", "note": "For Ca in place of Ir, with one Ir vacancy, at the interface: in its lowest form the two sides have sheared by 0.4 Å, which one defect couldn't do to a wide interface, so its energy depends on the cell's coverage. For Ca in place of Ir, with one Ir vacancy, at the interface: its highest hop along [-101] moves 3 atoms at once, by 9.4 Å in all, in a cell only 9.8 Å wide, so its barrier may depend on that width. For Ca as an interstitial, or on a site beside an interstitial Ir atom, at the interface: in this narrow cell it can travel through its periodic image, by a closed row of displaced atoms or by leaving a part of itself behind, which is no lone defect's route. Such forms, and the hops whose proposed paths do so, were set aside. For Ca as an interstitial, or on a site beside an interstitial Ir atom, at the interface: the host can rebuild around it into a structure that is 1.09 eV lower in r²SCAN, at the relaxations' settings. That was set aside, so its forms here are only metastable, and a route through rebuilt ones might have a lower top. For Ca as an interstitial, or on a site beside an interstitial Ir atom, at the interface: it probably lies lower just beyond the searched zone, so it may not stay at the interface.", "r²SCAN": 3.91, "PBEsol": 4.33, "RPBE": 3.86}, {"member": "coincidence interface of Ir(111) with Ti-terminated TiN(111)", "note": "For Ca in place of Ir, with one Ir vacancy, at the interface: the host can rebuild around it into a structure that is 0.53 eV lower in r²SCAN, at the relaxations' settings. That was set aside, so its forms here are only metastable, and a route through rebuilt ones might have a lower top.", "r²SCAN": 3.43, "PBEsol": 3.8, "RPBE": 3.17}], "agreement": {"margin": 0.05, "all methods": {"on_each_member's_sign": {"agree": 2, "disagree": 0}, "on_each_pair's_order": {"agree": 1, "disagree": 0}}, "PBEsol against r²SCAN": {"on_each_member's_sign": {"agree": 2, "disagree": 0}, "on_each_pair's_order": {"agree": 1, "disagree": 0}, "mean_difference": 0.395, "mean_absolute_difference_as_percent_of_the_mean_size": 10.8, "mean_absolute_difference_in_changes_between_members_as_percent_of_their_mean_size": 10.4}, "RPBE against r²SCAN": {"on_each_member's_sign": {"agree": 2, "disagree": 0}, "on_each_pair's_order": {"agree": 1, "disagree": 0}, "mean_difference": -0.155, "mean_absolute_difference_as_percent_of_the_mean_size": 4.2, "mean_absolute_difference_in_changes_between_members_as_percent_of_their_mean_size": 43.7}}}, {"quantity": "segregation energy of the lowest state, in eV (negative where it's bound)", "methods_and_checks": ["r²SCAN forms and saddles in the DFT code, from a learned potential's search, with the other methods as single points on those structures, scaled to their own lattices. They're at 0 K, with one defect in a small periodic cell. Each activation energy counts from the lowest state in its own cell, so an interface that binds the mover can have a higher one than the crystal and still carry more. H, B, C, N and O were made to travel only as interstitials. Guests weren't tried inside the liner or cap. This sort missed its lab check, of activation energies along wires' interfaces. Differences between liners or caps were off by 0.39 eV, or 128% of their measured size. Real liners and caps are often amorphous, and ours are crystals."], "members": [{"member": "coincidence interface of Ir(111) with O-terminated α-quartz SiO2(0001)", "note": "For Ca in place of Ir, with one Ir vacancy, at the interface: in its lowest form the two sides have sheared by 0.4 Å, which one defect couldn't do to a wide interface, so its energy depends on the cell's coverage. For Ca in place of Ir, with one Ir vacancy, at the interface: its highest hop along [-101] moves 3 atoms at once, by 9.4 Å in all, in a cell only 9.8 Å wide, so its barrier may depend on that width. For Ca as an interstitial, or on a site beside an interstitial Ir atom, at the interface: in this narrow cell it can travel through its periodic image, by a closed row of displaced atoms or by leaving a part of itself behind, which is no lone defect's route. Such forms, and the hops whose proposed paths do so, were set aside. For Ca as an interstitial, or on a site beside an interstitial Ir atom, at the interface: the host can rebuild around it into a structure that is 1.09 eV lower in r²SCAN, at the relaxations' settings. That was set aside, so its forms here are only metastable, and a route through rebuilt ones might have a lower top. For Ca as an interstitial, or on a site beside an interstitial Ir atom, at the interface: it probably lies lower just beyond the searched zone, so it may not stay at the interface.", "r²SCAN": -5.95, "PBEsol": -5.66, "RPBE": -5.6}, {"member": "coincidence interface of Ir(111) with Ti-terminated TiN(111)", "note": "For Ca in place of Ir, with one Ir vacancy, at the interface: the host can rebuild around it into a structure that is 0.53 eV lower in r²SCAN, at the relaxations' settings. That was set aside, so its forms here are only metastable, and a route through rebuilt ones might have a lower top.", "r²SCAN": -0.37, "PBEsol": -0.34, "RPBE": -0.36}], "agreement": {"margin": 0.05, "all methods": {"on_each_member's_sign": {"agree": 2, "disagree": 0}, "on_each_pair's_order": {"agree": 1, "disagree": 0}}, "PBEsol against r²SCAN": {"on_each_member's_sign": {"agree": 2, "disagree": 0}, "on_each_pair's_order": {"agree": 1, "disagree": 0}, "mean_difference": 0.16, "mean_absolute_difference_as_percent_of_the_mean_size": 5.1, "mean_absolute_difference_in_changes_between_members_as_percent_of_their_mean_size": 4.7}, "RPBE against r²SCAN": {"on_each_member's_sign": {"agree": 2, "disagree": 0}, "on_each_pair's_order": {"agree": 1, "disagree": 0}, "mean_difference": 0.18, "mean_absolute_difference_as_percent_of_the_mean_size": 5.7, "mean_absolute_difference_in_changes_between_members_as_percent_of_their_mean_size": 6.1}}}, {"quantity": "activation energy in the easiest direction less the perfect crystal's, in eV", "methods_and_checks": ["r²SCAN forms and saddles in the DFT code, from a learned potential's search, with the other methods as single points on those structures, scaled to their own lattices. They're at 0 K, with one defect in a small periodic cell. Each activation energy counts from the lowest state in its own cell, so an interface that binds the mover can have a higher one than the crystal and still carry more. H, B, C, N and O were made to travel only as interstitials. Guests weren't tried inside the liner or cap. This sort missed its lab check, of activation energies along wires' interfaces. Differences between liners or caps were off by 0.39 eV, or 128% of their measured size. Real liners and caps are often amorphous, and ours are crystals."], "members": [{"member": "coincidence interface of Ir(111) with O-terminated α-quartz SiO2(0001)", "note": "For Ca in place of Ir, with one Ir vacancy, at the interface: in its lowest form the two sides have sheared by 0.4 Å, which one defect couldn't do to a wide interface, so its energy depends on the cell's coverage. For Ca in place of Ir, with one Ir vacancy, at the interface: its highest hop along [-101] moves 3 atoms at once, by 9.4 Å in all, in a cell only 9.8 Å wide, so its barrier may depend on that width. For Ca as an interstitial, or on a site beside an interstitial Ir atom, at the interface: in this narrow cell it can travel through its periodic image, by a closed row of displaced atoms or by leaving a part of itself behind, which is no lone defect's route. Such forms, and the hops whose proposed paths do so, were set aside. For Ca as an interstitial, or on a site beside an interstitial Ir atom, at the interface: the host can rebuild around it into a structure that is 1.09 eV lower in r²SCAN, at the relaxations' settings. That was set aside, so its forms here are only metastable, and a route through rebuilt ones might have a lower top. For Ca as an interstitial, or on a site beside an interstitial Ir atom, at the interface: it probably lies lower just beyond the searched zone, so it may not stay at the interface.", "r²SCAN": 0.13, "PBEsol": 0.18, "RPBE": 0.34}, {"member": "coincidence interface of Ir(111) with Ti-terminated TiN(111)", "note": "For Ca in place of Ir, with one Ir vacancy, at the interface: the host can rebuild around it into a structure that is 0.53 eV lower in r²SCAN, at the relaxations' settings. That was set aside, so its forms here are only metastable, and a route through rebuilt ones might have a lower top.", "r²SCAN": -0.36, "PBEsol": -0.36, "RPBE": -0.35}], "agreement": {"margin": 0.05, "all methods": {"on_each_member's_sign": {"agree": 2, "disagree": 0}, "on_each_pair's_order": {"agree": 1, "disagree": 0}}, "PBEsol against r²SCAN": {"on_each_member's_sign": {"agree": 2, "disagree": 0}, "on_each_pair's_order": {"agree": 1, "disagree": 0}, "mean_difference": 0.025, "mean_absolute_difference_as_percent_of_the_mean_size": 10.2, "mean_absolute_difference_in_changes_between_members_as_percent_of_their_mean_size": 10.2}, "RPBE against r²SCAN": {"on_each_member's_sign": {"agree": 2, "disagree": 0}, "on_each_pair's_order": {"agree": 1, "disagree": 0}, "mean_difference": 0.11, "mean_absolute_difference_as_percent_of_the_mean_size": 44.9, "mean_absolute_difference_in_changes_between_members_as_percent_of_their_mean_size": 40.8}}}, {"quantity": "activation energy of that mover's dilute flux in the easiest direction less the perfect crystal's, in eV (with the segregation energy counted)", "methods_and_checks": ["r²SCAN forms and saddles in the DFT code, from a learned potential's search, with the other methods as single points on those structures, scaled to their own lattices. They're at 0 K, with one defect in a small periodic cell. Each activation energy counts from the lowest state in its own cell, so an interface that binds the mover can have a higher one than the crystal and still carry more. H, B, C, N and O were made to travel only as interstitials. Guests weren't tried inside the liner or cap. This sort missed its lab check, of activation energies along wires' interfaces. Differences between liners or caps were off by 0.39 eV, or 128% of their measured size. Real liners and caps are often amorphous, and ours are crystals."], "members": [{"member": "coincidence interface of Ir(111) with O-terminated α-quartz SiO2(0001)", "note": "For Ca in place of Ir, with one Ir vacancy, at the interface: in its lowest form the two sides have sheared by 0.4 Å, which one defect couldn't do to a wide interface, so its energy depends on the cell's coverage. For Ca in place of Ir, with one Ir vacancy, at the interface: its highest hop along [-101] moves 3 atoms at once, by 9.4 Å in all, in a cell only 9.8 Å wide, so its barrier may depend on that width. For Ca as an interstitial, or on a site beside an interstitial Ir atom, at the interface: in this narrow cell it can travel through its periodic image, by a closed row of displaced atoms or by leaving a part of itself behind, which is no lone defect's route. Such forms, and the hops whose proposed paths do so, were set aside. For Ca as an interstitial, or on a site beside an interstitial Ir atom, at the interface: the host can rebuild around it into a structure that is 1.09 eV lower in r²SCAN, at the relaxations' settings. That was set aside, so its forms here are only metastable, and a route through rebuilt ones might have a lower top. For Ca as an interstitial, or on a site beside an interstitial Ir atom, at the interface: it probably lies lower just beyond the searched zone, so it may not stay at the interface.", "r²SCAN": -5.82, "PBEsol": -5.48, "RPBE": -5.25}, {"member": "coincidence interface of Ir(111) with Ti-terminated TiN(111)", "note": "For Ca in place of Ir, with one Ir vacancy, at the interface: the host can rebuild around it into a structure that is 0.53 eV lower in r²SCAN, at the relaxations' settings. That was set aside, so its forms here are only metastable, and a route through rebuilt ones might have a lower top.", "r²SCAN": -0.72, "PBEsol": -0.7, "RPBE": -0.7}], "agreement": {"margin": 0.05, "all methods": {"on_each_member's_sign": {"agree": 2, "disagree": 0}, "on_each_pair's_order": {"agree": 1, "disagree": 0}}, "PBEsol against r²SCAN": {"on_each_member's_sign": {"agree": 2, "disagree": 0}, "on_each_pair's_order": {"agree": 1, "disagree": 0}, "mean_difference": 0.18, "mean_absolute_difference_as_percent_of_the_mean_size": 5.5, "mean_absolute_difference_in_changes_between_members_as_percent_of_their_mean_size": 6.3}, "RPBE against r²SCAN": {"on_each_member's_sign": {"agree": 2, "disagree": 0}, "on_each_pair's_order": {"agree": 1, "disagree": 0}, "mean_difference": 0.295, "mean_absolute_difference_as_percent_of_the_mean_size": 9.0, "mean_absolute_difference_in_changes_between_members_as_percent_of_their_mean_size": 10.8}}}]}